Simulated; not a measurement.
{"material": "I4/m Nb₅Se₄(100) on Pna2₁ BeSiN₂(010)", "family": "metals on semiconductors and insulators", "design": {"substrate": "BeSiN2", "film": "Nb5Se4", "fit": 1}, "method": "One abrupt interface between two stoichiometric slabs in vacuum, at 0 K, with the film strained to the substrate. Indices are on the axes of each space group's standard setting. Each crystal was relaxed beforehand in r²SCAN+rVV10 in VASP. The learned potential PET-MAD ranked its faces and endings, and with D3 chose the arrangement, and but for magnetic metals and some other magnets set the film's thinning and inner displacements and each slab's far face, which DFT holds as they are. r²SCAN+rVV10 in our DFT code (PAW, 480 eV, dipole correction) relaxed up to 6 Å on each side of the interface, and the same atoms of each slab alone, for up to three pairs of endings. The values are those of the pair with the highest work of separation less the cost of its two cuts, which is the potential's less what the bare slabs gain in DFT. Band edges are those of the unstrained bulk crystals in HSE06, plus any spin–orbit shift from r²SCAN in VASP, lined up by the atoms' potentials in each slab's middle, and followed to the interface along any field there.", "check_against_measurements": {"summary": "The barriers were compared with published measurements on 249 pairs, whatever face was measured and with a pair's two barriers related by its measured gap, and were 0.45 eV off for electrons and 0.53 for holes (root mean square), with the largest misses on wide gaps. Their differences between two substrates under one metal beat predicting none, though for electrons only narrowly without the gaps of over 5 eV, but those between two metals on one substrate didn't: they were 0.44 eV off against 0.38, though 70% of those measured at 0.2 eV or more had the right sign. The works were compared with those of 62 pairs, mostly from liquid drops on ceramics or glass and then raised by 28% (the median by which the solid metals' calculated surface energies exceed their liquids' measured surface tensions), and were 0.76 J/m² too high on average, most of all on nitrides, SiC and diamond, and their differences were worse than predicting none (1.04 against 0.54 J/m²). The dipole is unchecked. Where two metals' barriers were calculated to differ by 0.65 eV or more, the measured difference was typically a third of that, so a ranking of metals is the calculation's, and may not hold in real contacts. The 25 electron barriers that were calculated at 0.6 eV or less, with 1.5 eV or more for holes, were 0.5 eV too low on average. About a fifth of the library was added after this comparison: most of its magnets, ordered alloys and semimetals, every crystal of over 24 atoms, and those with Pr, Nd or a noble gas. Eleven electron barriers with those metals, seven of them Cr's, were then 0.77 eV off, or 0.43 without Cr on BN, which was 2.2 eV too low. Three more were stopped unfinished.", "properties": {"electron barrier": {"bar": "missed, with an error in a change of substrate of 0.63 eV, against a bar of 0.40 and 1.31 for predicting no change", "least_change_taken_as_resolved": "0.65 eV"}, "hole barrier": {"bar": "missed, with an error in a change of substrate of 0.80 eV, against a bar of 0.40 and 1.71 for predicting no change", "least_change_taken_as_resolved": "0.8 eV"}}, "failed": {"a barrier's change between two metals on one substrate": "an error of 0.44 eV, against a bar of 0.40 and 0.38 for predicting no change", "work of separation": "an error in a change of 1.04 J/m², against a bar of 0.45 and 0.54 for predicting no change"}}, "known_limit": "Against measurements of liquid metals on crystals with a gap, this method's works of separation did worse than predicting no change. They are those of ideal, clean faces, and can be many times the measured ones, above all on diamond, SiC and nitrides.", "warnings": ["Nothing tests how far the two crystals would react in time, or whether this interface could be grown. Other faces, endings or oxygen contents can give very different values."], "substrate": {"formula": "BeSiN2", "space_group": "Pna2_1", "lattice_lengths_A": [4.969, 5.739, 4.672], "face": "(010)", "cells_in_the_ending": 1, "outer_planes_before_relaxing": "BeSiN₂, BeSiN₂ at 1.5 Å, BeSiN₂ at 2.9 Å", "on_the_relaxed_bare_face": "each element's outermost atom lies at a depth of 0.0 Å for N, 0.2 Å for Be and 0.2 Å for Si", "hse06_gap_eV": 6.5, "r2scan_rvv10_gap_without_spin_orbit_coupling_eV": 5.76, "spin_orbit_coupling_included": false, "bare_ionisation_energy_eV": 7.73, "bare_electron_affinity_eV": 1.23}, "film": {"formula": "Nb5Se4", "space_group": "I4/m", "lattice_lengths_A": [9.904, 9.904, 3.444], "face": "(100)", "cells_in_the_ending": 1, "outer_planes_before_relaxing": "Se, Nb at 0.9 Å, Nb at 1.5 Å, Se at 2.2 Å", "on_the_relaxed_bare_face": "each element's outermost atom lies at a depth of 0.0 Å for Se and 1.4 Å for Nb", "note": "The lattice lengths are the unstrained crystal's, and the bare levels the strained film's.", "bare_work_function_eV": 4.03}, "fit": "2 cells of Nb₅Se₄(100) on 3 of BeSiN₂(010), with [001] along [101], in 69.7 Å² and 198 atoms; the film is strained by +4.9% and −2.7% in the plane and −1.4% along its normal", "values": {"electron_barrier_eV": 3.51, "hole_barrier_eV": 2.99, "work_of_separation_J_per_m2": 0.63, "shortest_distance_across_A": 2.15, "interface_dipole_eV": -0.71}, "standard_errors": {}, "definitions": {"electron_barrier_eV": "The substrate's conduction edge less the Fermi level.", "hole_barrier_eV": "The Fermi level less the substrate's valence edge.", "work_of_separation_J_per_m2": "The energy to part the interface into two relaxed slabs, with the film still strained.", "shortest_distance_across_A": "The shortest distance between an atom of the substrate and one of the film.", "interface_dipole_eV": "How far joining raises the film's levels against the substrate's, from where a common vacuum level puts them."}, "search": ["the learned potential PET-MAD, with D3's dispersion, relaxed 32 placings of 2 pairs of endings, and has a work of separation of 0.90 J/m² for this one", "BeSiN₂ ends, before relaxing and in one cell of its face, in BeSiN₂, BeSiN₂ at 1.5 Å, BeSiN₂ at 2.9 Å", "Nb₅Se₄ ends, before relaxing and in one cell of its face, in Se, Nb at 0.9 Å, Nb at 1.5 Å, Se at 2.2 Å"], "other_endings": ["in the same DFT with BeSiN₂ ending in another arrangement of the same planes, which ranks 0.08 J/m² behind: electron barrier 3.52 eV, hole barrier 2.99 eV, dipole −0.62 eV and work of separation 0.59 J/m², with a bare ionisation energy of 7.65 eV for BeSiN₂ and Nb–N nearest across (its joined cell's furthest atom, of Se, moved 0.57 Å)"], "bonding": "shortest distance across 2.15 Å (Nb–N, the film's atom first); contacts within 1.17 times their covalent radii and 0.7 Å of both atoms' shortest: Nb–N 2.9 per nm² at 2.15–2.34 Å, Se–Be 1.4 per nm² at 2.32 Å, Se–Si 1.4 per nm² at 2.38 Å, Nb–Si 2.9 per nm² at 2.63–2.69 Å", "structure": {"cell_A": [[4.672, 4.969, 0.0], [-9.344, 4.969, 0.0], [0.0, 0.0, 48.0]], "symbols": "N Be Si N N Si Be N N Be Si N N Si Be N N Be Si N N Si Be N N Be Si N N Si Be N N Be Si N N Si Be N N Be Si N N Si Be N N Be Si N N Si Be N N Be Si N N Si Be N N Be Si N N Si Be N N Be Si N N Si Be N N Be Si N N Si Be N N Be Si N N Si Be N N Be Si N N Si Be N N Be Si N N Si Be N N Be Si N N Si Be N N Be Si N N Si Be N N Be Si N N Si Be N N Be Si N N Si Be N Se Nb Nb Se Nb Se Nb Nb Se Se Nb Nb Se Nb Se Nb Nb Se Se Nb Nb Se Nb Se Nb Nb Se Se Nb Nb Se Nb Se Nb Nb Se Se Nb Nb Se Nb Se Nb Nb Se Se Nb Nb Se Nb Se Nb Nb Se", "substrate_atoms": 144, "positions_from_the_learned_potential_A": [[-1.68, 7.07, 7.42], [-4.79, 6.91, 7.63], [-2.42, 5.64, 7.68], [-4.05, 5.42, 7.49], [-6.41, 4.57, 8.82], [-4.66, 9.51, 8.83], [-2.32, 7.9, 8.78], [-4.1, 7.87, 8.87], [-4.11, 5.38, 10.28], [-2.34, 5.38, 10.34], [-4.67, 7.03, 10.3], [-1.74, 7.06, 10.32], [-4.08, 7.85, 11.71], [-2.33, 7.88, 11.72], [-4.67, 9.53, 11.73], [-6.44, 4.55, 11.74], [-1.77, 7.03, 13.14], [-4.67, 7.04, 13.16], [-2.33, 5.39, 13.16], [-4.08, 5.36, 13.18], [-6.42, 4.58, 14.58], [-4.67, 9.52, 14.59], [-2.33, 7.86, 14.6], [-4.11, 7.88, 14.61], [-4.11, 5.39, 16.01], [-2.33, 5.38, 16.03], [-4.67, 7.03, 16.03], [-1.75, 7.06, 16.05], [-4.08, 7.85, 17.45], [-2.33, 7.88, 17.46], [-4.67, 9.53, 17.46], [-6.44, 4.55, 17.48], [-1.77, 7.03, 18.87], [-4.67, 7.04, 18.88], [-2.34, 5.39, 18.88], [-4.08, 5.36, 18.9], [-6.42, 4.58, 20.3], [-4.67, 9.51, 20.29], [-2.34, 7.87, 20.28], [-4.11, 7.87, 20.34], [-4.11, 5.39, 21.74], [-2.34, 5.4, 21.81], [-4.67, 7.01, 21.77], [-1.74, 7.05, 21.79], [-4.05, 7.91, 23.13], [-2.41, 8.13, 22.93], [-4.76, 9.38, 22.89], [-6.37, 4.59, 23.21], [-6.36, 7.07, 7.42], [-0.12, 1.94, 7.63], [-7.09, 5.64, 7.68], [-8.73, 5.42, 7.49], [2.94, 4.57, 8.82], [0.01, 4.54, 8.83], [2.35, 2.93, 8.78], [0.57, 2.9, 8.87], [-8.78, 5.38, 10.28], [-7.01, 5.38, 10.34], [0.0, 2.06, 10.3], [-6.41, 7.06, 10.32], [0.59, 2.88, 11.71], [2.34, 2.91, 11.72], [0.0, 4.56, 11.73], [2.9, 4.55, 11.74], [-6.44, 7.03, 13.14], [0.0, 2.07, 13.16], [-7.01, 5.39, 13.16], [-8.75, 5.36, 13.18], [2.93, 4.58, 14.58], [0.0, 4.55, 14.59], [2.34, 2.89, 14.6], [0.56, 2.91, 14.61], [-8.78, 5.39, 16.01], [-7.01, 5.38, 16.03], [0.0, 2.06, 16.03], [-6.42, 7.06, 16.05], [0.59, 2.88, 17.45], [2.34, 2.91, 17.46], [0.0, 4.56, 17.46], [2.9, 4.55, 17.48], [-6.45, 7.03, 18.89], [0.0, 2.08, 18.89], [-7.0, 5.4, 18.89], [-8.75, 5.37, 18.9], [2.93, 4.58, 20.32], [-0.0, 4.54, 20.31], [2.34, 2.9, 20.33], [0.57, 2.9, 20.35], [-8.77, 5.39, 21.72], [-6.98, 5.42, 21.83], [-0.0, 2.05, 21.75], [-6.4, 7.06, 21.84], [0.61, 2.89, 23.13], [2.34, 2.98, 23.2], [-0.14, 4.46, 22.96], [3.01, 4.57, 23.22], [-1.68, 2.1, 7.42], [-0.12, 6.91, 7.63], [2.26, 5.64, 7.68], [0.62, 5.42, 7.49], [-1.74, 4.57, 8.82], [-4.66, 4.54, 8.83], [-2.32, 2.93, 8.78], [-4.1, 2.9, 8.87], [0.56, 5.38, 10.28], [2.33, 5.38, 10.34], [0.0, 7.03, 10.3], [-1.74, 2.09, 10.32], [-4.08, 2.88, 11.71], [-2.33, 2.91, 11.72], [-4.67, 4.56, 11.73], [-1.77, 4.55, 11.74], [-1.77, 2.06, 13.14], [0.0, 7.04, 13.16], [2.34, 5.39, 13.16], [0.59, 5.36, 13.18], [-1.75, 4.58, 14.58], [-4.67, 4.55, 14.59], [-2.33, 2.89, 14.6], [-4.11, 2.91, 14.61], [0.56, 5.39, 16.01], [2.34, 5.38, 16.03], [0.0, 7.03, 16.03], [-1.75, 2.09, 16.05], [-4.08, 2.88, 17.45], [-2.33, 2.91, 17.46], [-4.67, 4.56, 17.46], [-1.77, 4.55, 17.48], [-1.77, 2.06, 18.88], [0.0, 7.04, 18.88], [2.34, 5.39, 18.89], [0.6, 5.36, 18.91], [-1.74, 4.57, 20.29], [-4.67, 4.54, 20.3], [-2.34, 2.89, 20.29], [-4.11, 2.9, 20.33], [0.58, 5.39, 21.74], [2.34, 5.41, 21.81], [0.0, 7.03, 21.77], [-1.75, 2.07, 21.78], [-4.08, 2.95, 23.12], [-2.42, 3.11, 22.99], [-4.8, 4.42, 22.95], [-1.74, 4.6, 23.13], [1.55, 3.9, 40.58], [-0.76, 3.76, 39.18], [3.36, 4.51, 38.68], [-0.85, 6.23, 37.95], [-1.33, 1.93, 37.13], [-6.36, 7.45, 36.88], [-1.54, 4.56, 35.97], [3.13, 4.67, 35.37], [-3.23, 6.48, 35.23], [0.63, 4.78, 34.43], [-3.37, 9.06, 34.4], [-1.08, 6.71, 33.7], [-5.64, 8.88, 33.01], [-3.64, 6.89, 32.44], [-1.65, 4.89, 31.86], [-8.55, 4.58, 31.17], [-1.59, 7.24, 30.5], [1.42, 3.99, 30.28], [-4.05, 7.31, 29.67], [-1.12, 4.0, 29.32], [3.64, 4.18, 28.84], [-1.06, 6.44, 28.08], [-1.11, 1.69, 27.58], [-6.21, 7.28, 26.93], [-1.49, 4.22, 26.62], [3.0, 4.45, 25.37], [0.45, 5.13, 25.08], [-0.79, 1.41, 40.58], [1.58, 6.24, 39.18], [1.02, 2.03, 38.68], [-3.19, 3.75, 37.95], [1.01, 4.42, 37.13], [-8.7, 4.97, 36.88], [-3.88, 2.08, 35.97], [0.8, 2.19, 35.37], [-5.57, 3.99, 35.23], [-1.71, 2.3, 34.43], [-5.71, 6.58, 34.4], [-3.41, 4.22, 33.7], [-7.98, 6.4, 33.01], [-5.98, 4.41, 32.44], [-3.98, 2.41, 31.86], [-6.21, 7.07, 31.17], [-3.95, 4.76, 30.54], [-0.89, 1.49, 30.32], [-6.41, 4.8, 29.67], [1.33, 6.64, 29.35], [1.31, 1.69, 28.85], [-3.6, 4.21, 28.04], [1.17, 4.26, 27.55], [-8.62, 4.89, 26.65], [-3.58, 2.08, 26.68], [0.97, 2.45, 25.4], [-1.58, 2.1, 24.98]], "relaxed_positions_A": [[-1.68, 7.07, 7.42], [-4.79, 6.91, 7.63], [-2.42, 5.64, 7.68], [-4.05, 5.42, 7.49], [-6.41, 4.57, 8.82], [-4.66, 9.51, 8.83], [-2.32, 7.9, 8.78], [-4.1, 7.87, 8.87], [-4.11, 5.38, 10.28], [-2.34, 5.38, 10.34], [-4.67, 7.03, 10.3], [-1.74, 7.06, 10.32], [-4.08, 7.85, 11.71], [-2.33, 7.88, 11.72], [-4.67, 9.53, 11.73], [-6.44, 4.55, 11.74], [-1.77, 7.03, 13.14], [-4.67, 7.04, 13.16], [-2.33, 5.39, 13.16], [-4.08, 5.36, 13.18], [-6.42, 4.58, 14.58], [-4.67, 9.52, 14.59], [-2.33, 7.86, 14.6], [-4.11, 7.88, 14.61], [-4.11, 5.39, 16.01], [-2.33, 5.38, 16.03], [-4.67, 7.03, 16.03], [-1.75, 7.06, 16.05], [-4.08, 7.85, 17.45], [-2.33, 7.88, 17.46], [-4.67, 9.53, 17.46], [-6.44, 4.55, 17.48], [-1.77, 7.03, 18.88], [-4.67, 7.04, 18.89], [-2.33, 5.39, 18.89], [-4.08, 5.37, 18.9], [-6.42, 4.58, 20.31], [-4.67, 9.51, 20.31], [-2.34, 7.87, 20.29], [-4.11, 7.87, 20.34], [-4.11, 5.39, 21.74], [-2.33, 5.4, 21.81], [-4.67, 7.01, 21.78], [-1.74, 7.05, 21.78], [-4.04, 7.9, 23.13], [-2.4, 8.11, 22.95], [-4.74, 9.4, 22.96], [-6.36, 4.58, 23.22], [-6.36, 7.07, 7.42], [-0.12, 1.94, 7.63], [-7.09, 5.64, 7.68], [-8.73, 5.42, 7.49], [2.94, 4.57, 8.82], [0.01, 4.54, 8.83], [2.35, 2.93, 8.78], [0.57, 2.9, 8.87], [-8.78, 5.38, 10.28], [-7.01, 5.38, 10.34], [0.0, 2.06, 10.3], [-6.41, 7.06, 10.32], [0.59, 2.88, 11.71], [2.34, 2.91, 11.72], [0.0, 4.56, 11.73], [2.9, 4.55, 11.74], [-6.44, 7.03, 13.14], [0.0, 2.07, 13.16], [-7.01, 5.39, 13.16], [-8.75, 5.36, 13.18], [2.93, 4.58, 14.58], [0.0, 4.55, 14.59], [2.34, 2.89, 14.6], [0.56, 2.91, 14.61], [-8.78, 5.39, 16.01], [-7.01, 5.38, 16.03], [0.0, 2.06, 16.03], [-6.42, 7.06, 16.05], [0.59, 2.88, 17.45], [2.34, 2.91, 17.46], [0.0, 4.56, 17.46], [2.9, 4.55, 17.48], [-6.45, 7.04, 18.89], [0.0, 2.07, 18.9], [-7.0, 5.4, 18.9], [-8.75, 5.37, 18.91], [2.93, 4.57, 20.33], [0.0, 4.54, 20.33], [2.34, 2.9, 20.36], [0.57, 2.9, 20.37], [-8.77, 5.39, 21.75], [-6.98, 5.41, 21.84], [-0.0, 2.06, 21.79], [-6.4, 7.06, 21.83], [0.62, 2.91, 23.17], [2.36, 2.93, 23.26], [-0.13, 4.48, 23.01], [2.99, 4.56, 23.26], [-1.68, 2.1, 7.42], [-0.12, 6.91, 7.63], [2.26, 5.64, 7.68], [0.62, 5.42, 7.49], [-1.74, 4.57, 8.82], [-4.66, 4.54, 8.83], [-2.32, 2.93, 8.78], [-4.1, 2.9, 8.87], [0.56, 5.38, 10.28], [2.33, 5.38, 10.34], [0.0, 7.03, 10.3], [-1.74, 2.09, 10.32], [-4.08, 2.88, 11.71], [-2.33, 2.91, 11.72], [-4.67, 4.56, 11.73], [-1.77, 4.55, 11.74], [-1.77, 2.06, 13.14], [0.0, 7.04, 13.16], [2.34, 5.39, 13.16], [0.59, 5.36, 13.18], [-1.75, 4.58, 14.58], [-4.67, 4.55, 14.59], [-2.33, 2.89, 14.6], [-4.11, 2.91, 14.61], [0.56, 5.39, 16.01], [2.34, 5.38, 16.03], [0.0, 7.03, 16.03], [-1.75, 2.09, 16.05], [-4.08, 2.88, 17.45], [-2.33, 2.91, 17.46], [-4.67, 4.56, 17.46], [-1.77, 4.55, 17.48], [-1.77, 2.06, 18.88], [0.0, 7.04, 18.89], [2.34, 5.39, 18.91], [0.59, 5.36, 18.91], [-1.74, 4.57, 20.29], [-4.67, 4.54, 20.31], [-2.33, 2.89, 20.31], [-4.11, 2.89, 20.33], [0.58, 5.39, 21.75], [2.34, 5.39, 21.84], [0.01, 7.03, 21.79], [-1.75, 2.07, 21.8], [-4.08, 2.94, 23.12], [-2.41, 3.1, 23.03], [-4.79, 4.43, 22.99], [-1.73, 4.6, 23.12], [1.52, 3.89, 40.68], [-0.79, 3.75, 39.29], [3.33, 4.5, 38.79], [-0.88, 6.22, 38.06], [-1.36, 1.92, 37.24], [-6.39, 7.44, 36.99], [-1.57, 4.55, 36.08], [3.1, 4.67, 35.48], [-3.26, 6.47, 35.34], [0.6, 4.77, 34.54], [-3.4, 9.05, 34.51], [-1.11, 6.7, 33.81], [-5.67, 8.88, 33.12], [-3.67, 6.88, 32.54], [-1.68, 4.88, 31.97], [-8.58, 4.57, 31.28], [-1.61, 7.2, 30.6], [1.38, 3.99, 30.42], [-4.08, 7.3, 29.77], [-1.16, 4.01, 29.45], [3.6, 4.18, 28.97], [-1.04, 6.41, 28.2], [-1.15, 1.71, 27.69], [-6.25, 7.31, 27.04], [-1.52, 4.21, 26.74], [2.93, 4.45, 25.41], [0.39, 5.16, 25.16], [-0.82, 1.41, 40.68], [1.55, 6.23, 39.29], [0.99, 2.02, 38.79], [-3.22, 3.74, 38.06], [0.98, 4.41, 37.24], [-8.73, 4.96, 36.99], [-3.91, 2.07, 36.08], [0.77, 2.18, 35.48], [-5.6, 3.99, 35.34], [-1.74, 2.29, 34.54], [-5.74, 6.57, 34.51], [-3.44, 4.22, 33.81], [-8.01, 6.39, 33.12], [-6.01, 4.4, 32.54], [-4.01, 2.4, 31.97], [-6.24, 7.06, 31.28], [-3.96, 4.74, 30.65], [-0.91, 1.49, 30.44], [-6.44, 4.8, 29.78], [1.31, 6.62, 29.49], [1.29, 1.72, 28.94], [-3.68, 4.28, 28.07], [1.11, 4.27, 27.68], [-8.7, 4.93, 26.66], [-3.57, 2.09, 26.79], [0.95, 2.5, 25.44], [-1.62, 2.16, 25.06]], "largest_force_eV_per_A": 0.064}, "run_times": ["structure search with the learned potential PET-MAD and D3 (198 atoms): 623 s on 16 vCPUs (AMD EPYC).", "r²SCAN+rVV10 potentials and edges of a bulk crystal in our DFT code (16 atoms): 6 s on 16 vCPUs (AMD EPYC).", "HSE06 band edges of a bulk crystal in our DFT code (16 atoms): 7 s on 16 vCPUs (AMD EPYC).", "r²SCAN+rVV10 relaxation of a slab in our DFT code, 5 runs (54 to 198 atoms): 111 to 1,110 s each on 16 vCPUs (AMD EPYC, Intel Xeon).", "r²SCAN+rVV10 single point of a slab in our DFT code, 2 runs (198 atoms): 221 to 237 s each on 60 vCPUs (AMD EPYC).", "r²SCAN+rVV10 single point of a slab in our DFT code, 3 runs (54 to 144 atoms): 69 to 143 s each on 16 vCPUs (AMD EPYC)."]}